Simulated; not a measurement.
{"series": "Local modes of O_N–H_i in bulk hexagonal BN, by charge", "what_changes": "the charge", "about": "These values are gathered from the members' own records, and the series may have further members that aren't given here. A pair of members is compared in the methods that have both. The methods disagree on it if two put it in opposite orders, each by more than any stated margin, and it's otherwise too close to tell if one is within that margin. Signs are counted likewise. A percentage is null where the mean size is within the margin. Agreement between methods doesn't show that they're right.", "quantities": [{"quantity": "the harmonic wavenumber of the highest local vibrational mode of the defect's light atoms and their neighbours, in cm⁻¹", "methods_and_checks": ["Plane-wave PAW DFT in VASP, by finite displacements, in cells of 64 to 224 sites. Each method relaxes the defect itself, on one fixed lattice. A mode counts as local only outside the host's phonon bands, so a defect with none may still vibrate faster than one whose mode lies in a gap between them. Another method's value is for the mode that is highest in r²SCAN, though it may not be that method's own highest. It's r²SCAN's value times their ratio, which may be from a smaller cell or fewer k-points. A small v is a vacancy. For modes of H, r²SCAN passed a check against 43 measured lines, mostly stretches, in Si, Ge, III–V and II–VI compounds and oxides. Taking the anharmonic fundamental where one is given, it was 3.3% off on average and 12% at worst, and its changes between defects in one host were 15% off, with the right sign in all 61 that were over 3%. Ten of those stretches have only a harmonic value, which was 5% too high on average. With the same anharmonic shifts, HSE06 was about 4% off (mostly too high), PBEsol 6% (mostly too low) and RPBE 3%."], "members": [{"member": "0", "note": "In r²SCAN it lies 72% above the host's phonon bands. The light atom with the largest share is H (93%), which is nearest to B at 1.19 Å.", "r²SCAN": 2649.0, "HSE06": 2676.0, "PBEsol": 2535.0, "RPBE": 2622.0}, {"member": "+1", "note": "In r²SCAN it lies 9% above the host's phonon bands. The light atom with the largest share is H (84%), which is nearest to B at 1.32 Å.", "r²SCAN": 1673.0, "HSE06": 1612.0, "PBEsol": 1716.0, "RPBE": 1848.0}], "agreement": {"margin": 10.0, "all methods": {"on_each_member's_sign": {"agree": 2, "disagree": 0}, "on_each_pair's_order": {"agree": 1, "disagree": 0}}, "HSE06 against r²SCAN": {"on_each_member's_sign": {"agree": 2, "disagree": 0}, "on_each_pair's_order": {"agree": 1, "disagree": 0}, "mean_difference": -17.0, "mean_absolute_difference_as_percent_of_the_mean_size": 2.0, "mean_absolute_difference_in_changes_between_members_as_percent_of_their_mean_size": 9.0}, "PBEsol against r²SCAN": {"on_each_member's_sign": {"agree": 2, "disagree": 0}, "on_each_pair's_order": {"agree": 1, "disagree": 0}, "mean_difference": -35.5, "mean_absolute_difference_as_percent_of_the_mean_size": 3.6, "mean_absolute_difference_in_changes_between_members_as_percent_of_their_mean_size": 16.1}, "RPBE against r²SCAN": {"on_each_member's_sign": {"agree": 2, "disagree": 0}, "on_each_pair's_order": {"agree": 1, "disagree": 0}, "mean_difference": 74.0, "mean_absolute_difference_as_percent_of_the_mean_size": 4.7, "mean_absolute_difference_in_changes_between_members_as_percent_of_their_mean_size": 20.7}}}]}